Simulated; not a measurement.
{"formula": "Ra(OH)Br·2H2O", "space_group": "P4/nmm", "property": "effective masses", "method": {"name": "r²SCAN+rVV10 without spin–orbit coupling or phonons, as the bare bands' conductivity masses, averaged over each edge's carriers at 300 K", "program": "The DFT code and BoltzTraP2 26.3.1"}, "notes": ["A carrier's mass is the harmonic mean over directions.", "The distance to the next band is the least at one k-point, among the states within 0.1 eV of the edge.", "Spin–orbit coupling on its heavy atoms can change the masses markedly.", "The remaining notes are on the crystal's structure and ground state.", "Nearly all the compounds of Ra from which the hull is built are copies of like elements' compounds, so a missing competing phase is likelier than usual.", "The gap in r²SCAN+rVV10 is typically 20 to 30% too narrow, by our tests."], "caution": "Some of these results are doubtful; see the notes after them.", "values": {"electron_mass_mₑ": 0.36, "electron_masses_by_direction_mₑ": {"in the ab plane": 0.36, "along c": 0.37}, "electron_density_of_states_mass_mₑ": 0.36, "effective_density_of_conduction_states_at_300_K_per_cm3": 5.3e+18, "conduction_bottom_at": "Γ", "distance_to_the_next_conduction_band_eV": 0.12, "hole_mass_mₑ": 6.5, "hole_masses_by_direction_mₑ": {"in the ab plane": 4.7, "along c": 33}, "hole_density_of_states_mass_mₑ": 9.4, "effective_density_of_valence_states_at_300_K_per_cm3": 7.3e+20, "valence_top_at": "Γ", "distance_to_the_next_valence_band_eV": 0.0}, "structure": {"origin_choice": 2, "cell": {"a": 4.634, "c": 11.744}, "sites": [["Ra", "2c", 0.25, 0.25, 0.1955], ["O", "2c", 0.25, 0.25, 0.5611], ["O", "4f", 0.75, 0.25, 0.3369], ["H", "2c", 0.25, 0.25, 0.4792], ["H", "8i", 0.25, 0.5726, 0.6135], ["Br", "2c", 0.25, 0.25, 0.9001]], "relaxed_in": "r²SCAN+rVV10", "starting_structure": "a guess, made by putting other elements into another crystal's structure, with its cell estimated from like compounds, by learned potentials and a fit to DFT's volumes"}, "ground_state": {"method": "r²SCAN+rVV10", "program": "dft", "energy_above_hull_meV_per_atom": 0, "magnetic_order": "none"}, "notes_on_the_results": {"notes": ["Two bands meet at the valence top, to within 5 meV."], "on_the_method": {"known_error": "We have no test on bands as narrow as its holes', whose masses depend strongly on the functional, and whose real carriers often hop as small polarons, while in our tests the electrons' masses of 12 semiconductors were 8% off HSE06's."}}, "run_times": {"this_property": ["r²SCAN+rVV10 single point with band energies, 6 runs (20 atoms, 36 k-points): from 14 s (bands at 30 k-points) to 51 s (bands at 320 k-points) on 16 vCPUs (Intel Xeon), summing to 2.6 min.", "r²SCAN+rVV10 single point with band energies (20 atoms, 36 k-points, bands at 1 k-point): 32 s on 4 vCPUs (Intel Xeon).", "BoltzTraP2, band interpolation and Boltzmann transport (20 atoms, 9 bands, 237 irreducible k-points): 6 s on 4 vCPUs (AMD EPYC).", "Together these used 44 vCPU-minutes."]}}